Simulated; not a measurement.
{"property": "local vibrational modes of a defect", "host": "4H-SiC", "formula": "SiC", "defect": "Mg on a site of Si paired with P on a site of C", "symbol": "Mg_Si–P_C", "charge": "+2", "space_group_of_the_host": "P6_3mc", "series": ["Local modes of Mg on a site of Si paired with another defect, in 4H-SiC", "Local modes of Mg_Si–P_C in 4H-SiC, by charge", "Local modes of Mg_Si–P_C(+2) across hosts"], "method": "Every value is calculated by DFT, and not measured, in the plane-wave PAW program VASP 6.6.1, and is in the meta-GGA r²SCAN unless it's under another method's name. The cell has 96 sites, on the lattice of r²SCAN in our DFT code, with one mean-value k-point, a cutoff of 500 eV and the PAW files C_GW_new, Mg, P_GW and Si. Its charge has a uniform background, and its forces no correction for that. Each run began with a rough one in PBEsol, from neutral atoms, whose mismatch in charge can set off a BRMIX warning there. The form and spin that it starts from were the lowest at this charge in HSE06, in a search of many sites, shapes and spins in our DFT code, on an earlier build, in which this charge is stable for some Fermi levels. That leaves out states whose carrier spreads into the host's bands. Such a search misses a lower form in about 4% of cases. r²SCAN relaxed that start, and moved the light atom (Mg#1) by ±0.02 Å along three axes. The other force constants began as the perfect supercell's in r²SCAN, with guessed springs for new bonds. Those that a local mode needs were then calculated, by further moves along it, until at least 95% of it lay along calculated moves. That analysis is by our own code. To compare methods, the screened hybrid HSE06 and the GGAs PBEsol and RPBE were each set to relax the defect in that cell, and to move one light atom there along its stiffest axis. All keep that one lattice. Each method's own would change its values. There is no dispersion term, spin–orbit coupling, temperature or zero-point expansion of the lattice.", "lab_check": "For modes of heavier atoms, r²SCAN passed a check against 45 measured lines in semiconductors, with none in an oxide. It found no mode for one. Its harmonic values of the rest were 2.0% off on average and 9% at worst, and its changes between defects in one host were 8% off, with the right sign in 269 of the 270 that were over 3%. HSE06 was about 2% off, and PBEsol and RPBE 3 to 4% too low. Over both H and heavier atoms, 45 isotope shifts were 4.6% off. Most of the measured lines were read in abstracts, reviews and tables, and no mode in a gap of the host's bands was among them.", "known_error": "In 95 defects in oxides, nitrides and other crystals with wide gaps, a cell of about twice this size changed local modes by 0.5% on average and 2.6% at most, but for one that relaxed otherwise. A 2×2×2 k-mesh changed those of about 120 defects by 0.2% on average and 3% at most. Harder PAW files at 950 eV changed 115 defects' modes by 0.5% on average and 7% at most. Moving every atom changed three defects' by at most 0.2%. A mode near a band's edge can count as local in one cell and not in another, and one can be missed if it's weakly localised, above all in a gap, or if it lies mostly on a displaced neighbour. Under 1,000 cm⁻¹ HSE06's values, which come from its forces, are now and then rough. ", "definitions": "A local mode here lies outside the perfect crystal's phonon bands (over 1% above their top, or in a gap and 2.5% clear of them), and has at least 30% of its kinetic energy on the light atoms and their neighbours. The defect's other atoms may have modes of their own, which are given apart, and only where they were calculated and lie over 2% above the bands. The point group is that of the atoms within about 3 Å of the defect, to 0.05 Å. Modes that it makes degenerate are given as one, at their mean, since the cell's shape and its k-points can split them, and can lower the point group too. Wavenumbers are harmonic unless they're called anharmonic, and are for each element's commonest isotope. Whether a mode shows in infrared absorption or Raman scattering isn't calculated. A light atom's force constants and own wavenumbers are with every other atom held, along its three principal axes, and aren't lines of a spectrum. Its quartiles are those of the wavenumbers among which its kinetic energy along that axis is shared once all atoms move. Inside the host's bands these are rough, since they rest mostly on the perfect crystal's force constants, and are no sharp lines. A small v is a vacancy.", "notes": ["In the search this charge was stable over less than 0.15 eV of Fermi levels in HSE06 and not stable in r²SCAN, so it may not occur in equilibrium.", "In the search another spin lay within about 0.1 eV, so its spin is undecided."], "structure_in_r²SCAN": {"shape": "One Mg lies 0.70 Å from a 4-fold site of Si, with 4 C at 2.08 to 2.36 Å, 1 P at 2.38 Å and 3 Si at 2.65 Å. One P lies on a 4-fold site of C, with 3 Si at 2.16 to 2.17 Å and 1 Mg at 2.38 Å. Those two atoms are 2.38 Å apart.", "point_group": "C3v", "atoms_Å": {"Mg#1": "0.000 0.000 0.000", "C#2": "1.805 1.042 -0.009", "C#3": "-0.002 -2.086 -0.010", "C#4": "-1.812 1.044 -0.009", "C#5": "0.001 -0.004 -2.361", "P#6": "0.000 -0.003 2.380"}, "largest_force_left_eV/Å": 0.006}, "electrons_in_r²SCAN": {"net_spin_μB": 3, "moments_in_the_atoms'_spheres_μB": {"Mg#1": 0.08, "C#2": 0.33, "C#3": 0.34, "C#4": 0.36, "C#5": 0.05, "P#6": 0.16}, "least_gap_within_one_spin_at_the_k_point_eV": 0.65, "energies_of_other_net_spins_above_it_unrelaxed_eV": {"1 μB": 0.03, "5 μB": 3.12}}, "top_of_the_host's_phonon_bands_in_r²SCAN": "956 cm⁻¹, from the force constants of a perfect cell of 160 sites. Those lack the long-range field of the longest longitudinal optical waves, which may lie higher, or in a gap. Without that field a gap among the optical bands can also close, and a mode in it then isn't listed.", "local_modes": "In r²SCAN none was found about Mg#1, whose motion is shared among the host's own modes, or only weakly localised.", "light_atoms_in_r²SCAN": [{"atom": "Mg#1", "neighbours_Å": {"C#2": 2.084, "C#3": 2.086, "C#4": 2.091, "C#5": 2.361, "P#6": 2.38}, "principal_axes": [{"axis": "-0.68 -0.73 0.04", "force_constant_eV/Å²": 12.8, "own_wavenumber_cm⁻¹": 381, "quartiles_cm⁻¹": [220, 300, 440]}, {"axis": "-0.73 0.68 0.00", "force_constant_eV/Å²": 12.6, "own_wavenumber_cm⁻¹": 379, "quartiles_cm⁻¹": [220, 290, 440]}, {"axis": "0.03 0.02 1.00", "force_constant_eV/Å²": 12.0, "own_wavenumber_cm⁻¹": 369, "quartiles_cm⁻¹": [210, 380, 460]}]}], "own_wavenumber_of_Mg#1_along_its_stiffest_axis": {"by_method_cm⁻¹": {"r²SCAN": 381, "HSE06": 375, "PBEsol": 387, "RPBE": 388}, "methods'_range_as_%_of_their_mean": 3.3}, "bonds_by_method_Å": {"mean from Mg#1 to C#2, C#3 and C#4": {"r²SCAN": 2.087, "HSE06": 2.094, "PBEsol": 2.077, "RPBE": 2.08}}, "host_crystal": {"primitive_cell_Å": ["3.0779 0.0000 0.0000", "-1.5390 2.6655 0.0000", "0.0000 0.0000 10.0772"], "supercell_matrices": {"96 sites": [[4, 2, 0], [-2, 2, 0], [1, 2, 1]]}}, "run_times": ["r²SCAN relaxation, force constants and local modes, in VASP, in the small cell (96 atoms): 5,199 s on 16 vCPUs (Intel Xeon).", "HSE06 relaxation and displacements, in VASP, in the small cell (96 atoms): 1,450 s on 32 vCPUs (AMD EPYC).", "PBEsol relaxation and displacements, in VASP, in the small cell (96 atoms): 371 s on 16 vCPUs (Intel Xeon).", "RPBE relaxation and displacements, in VASP, in the small cell (96 atoms): 462 s on 16 vCPUs (AMD EPYC).", "r²SCAN single point at another spin, in VASP, in the small cell, 2 runs (96 atoms): 128 to 219 s each on 16 vCPUs (AMD EPYC, Intel Xeon)."]}